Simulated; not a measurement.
{"series": "Pairs of Ge on a site of Ga with a defect on a site of N in wurtzite GaN, at the charge +2", "what_changes": "the partner", "about": "These values are gathered from the members' own records, and the series may have further members that aren't given here. A pair of members is compared in the methods that have both. The methods disagree on it if two put it in opposite orders, each by more than any stated margin, and it's otherwise too close to tell if one is within that margin. Signs are counted likewise. A percentage is null where the mean size is within the margin. Agreement between methods doesn't show that they're right.", "quantities": [{"quantity": "the relaxation volume with the Fermi level tied to the conduction band's edge, in Å³", "methods_and_checks": ["Plane-wave PAW DFT, from supercells' stresses, with each method on its own lattice. Against measurements, and as a share of their mean size, HSE06 missed the volumes of 12 dopants in Si, Ge, GaAs and diamond by 20% on average, the pressure shifts of 16 levels in Si, Ge, GaAs and InP by 19%, and the traceless dipoles of 6 defects in Si and diamond by 26%, with every clear sign right. Most of those levels' shifts are largely the band's own. No other host was checked, and so no oxide or nitride."], "members": [{"member": "O on a site of N", "note": "In the search this pair lay above its separated parts at every Fermi level, so it isn't bound, and would last only while they can't move.", "HSE06": 13.5, "DD-r²SCAN": 13.1, "r²SCAN": 13.2}, {"member": "a vacancy of N", "note": "In the search this pair lay above its separated parts at every Fermi level, so it isn't bound, and would last only while they can't move.", "HSE06": 13.7, "DD-r²SCAN": 13.3, "r²SCAN": 13.2}], "agreement": {"margin": 0.7, "all methods": {"on_each_member's_sign": {"agree": 2, "disagree": 0}, "on_each_pair's_order": {"agree": 0, "disagree": 0, "too_close_to_tell": 1}}, "DD-r²SCAN against HSE06": {"on_each_member's_sign": {"agree": 2, "disagree": 0}, "on_each_pair's_order": {"agree": 0, "disagree": 0, "too_close_to_tell": 1}, "mean_difference": -0.4, "mean_absolute_difference_as_percent_of_the_mean_size": 2.9, "mean_absolute_difference_in_changes_between_members_as_percent_of_their_mean_size": null}, "r²SCAN against HSE06": {"on_each_member's_sign": {"agree": 2, "disagree": 0}, "on_each_pair's_order": {"agree": 0, "disagree": 0, "too_close_to_tell": 1}, "mean_difference": -0.4, "mean_absolute_difference_as_percent_of_the_mean_size": 2.9, "mean_absolute_difference_in_changes_between_members_as_percent_of_their_mean_size": null}}}]}